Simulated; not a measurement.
{"formula": "Fr3GaO3", "space_group": "C2/m", "property": "relaxed structure and formation energy", "method": {"name": "r²SCAN+rVV10", "program": "dft", "known_error": "On compounds with a large volume per atom in our tests, it missed measured formation enthalpies by 0.06 eV per atom and volumes by 1.7% on average."}, "notes": ["A learned potential took the relaxation's first steps, and DFT finished it. No distortion of lower symmetry was looked for, except any that an order of spins or orbitals brings, so the crystal may be unstable against one.", "The values with spin–orbit coupling rest on a further run, with no atom moved. All the others leave it out.", "The hull is built from a list of measured and predicted phases of these elements, in the same method. Most of those were relaxed by a learned potential and then loosely by DFT, which in a few left the potential's cell as it was.", "A label such as Fr1 counts that element's sites, in the structure's order.", "The formation energy is relative to bcc Fr (a calculated form, as the solid has never been made), α-Ga and O₂ molecules.", "Nearly all the compounds of Fr from which the hull is built are copies of like elements' compounds, so a missing competing phase is likelier than usual.", "Francium has no stable isotope, so this crystal is radioactive.", "The gap in r²SCAN+rVV10 is typically 20 to 30% too narrow, by our tests."], "values": {"formation_energy_eV_per_atom": -1.689, "energy_above_hull_meV_per_atom": 0, "band_gap_eV": 2.72, "gap_is_direct": true, "least_direct_gap_eV": 2.72, "density_g_per_cm3": 7.62, "volume_Å3_per_atom": 24.5, "magnetic_order": "none", "formation_energy_with_spin_orbit_eV_per_atom": -1.697, "band_gap_with_spin_orbit_eV": 2.72, "least_direct_gap_with_spin_orbit_eV": 2.73, "dimensions_of_bonding": 3, "is_polar": false, "nearest_neighbours_Å": {"Ga–O": 1.85, "Fr–O": 2.94}, "neighbours": {"Fr1": "6 O (2 at 2.98, 2 at 3.21 and 2 at 3.74 Å)", "Fr2": "6 O (2 at 2.94, 2 at 3.43 and 2 at 3.45 Å, the nearest two 112° apart)", "Fr3": "5 O (1 at 3.00, 2 at 3.10 and 2 at 3.21 Å)", "Ga": "4 O (2 at 1.85 and 2 at 1.93 Å) [GaO₄ tetrahedron, angles 88 to 114°]", "O1": "2 Ga at 1.93 Å (92° apart) and 5 Fr (1 at 3.00, 2 at 3.45 and 2 at 3.74 Å)", "O2": "1 Ga at 1.85 Å and 6 Fr at 2.94 to 3.43 Å"}, "shortest_distances_of_other_pairs_Å": {"Ga–Ga": 2.78, "Fr–Ga": 3.46, "Fr–Fr": 3.59}, "lowest_mixture_of_other_formulas": [{"formula": "FrGaO2", "space_group": "Pbca", "share_of_atoms": 0.571, "formation_energy_eV_per_atom": -1.987, "structure_is_by_analogy": true}, {"formula": "Fr2O", "space_group": "R-3m", "share_of_atoms": 0.429, "formation_energy_eV_per_atom": -1.147, "structure_is_by_analogy": true}], "energy_above_that_mixture_meV_per_atom": -62}, "structure": {"cell": {"a": 7.779, "b": 12.374, "c": 7.446, "beta": 106.86}, "sites": [["Fr", "4g", 0, 0.2063, 0], ["Fr", "4h", 0, 0.2565, 0.5], ["Fr", "4i", 0.3744, 0, 0.1681], ["Ga", "4i", 0.152, 0, 0.6542], ["O", "4i", 0.1038, 0, 0.3844], ["O", "8j", 0.2341, 0.3771, 0.2287]], "relaxed_in": "r²SCAN+rVV10", "before_relaxation": {"source": "a guess, made by putting other elements into another crystal's structure, with its cell estimated from like compounds, by learned potentials and a fit to DFT's volumes", "space_group": "C2/m", "cell": {"a": 7.888, "b": 12.433, "c": 7.437, "beta": 105.82}, "sites": [["Fr", "4g", 0, 0.2022, 0], ["Fr", "4h", 0, 0.2586, 0.5], ["Fr", "4i", 0.3741, 0, 0.164], ["Ga", "4i", 0.1546, 0, 0.6527], ["O", "4i", 0.1016, 0, 0.377], ["O", "8j", 0.2308, 0.3747, 0.2301]]}}, "notes_on_the_results": {"notes": ["Through its 4 O, Ga shares an edge with 1 Ga. That count leaves out Fr.", "Another structure of this formula, one built by analogy with a form of Cs₃GaO₃, in space group P2_1/c, lies 1 meV per atom below the crystal, which counts as a tie, and has nearly the same volume.", "The relaxed crystal is itself among the listed phases, one built by analogy with a form of Cs₃GaO₃.", "No moments survive from a start with parallel spins.", "The band gap is direct, at Γ."]}, "run_times": {"relaxation_and_ground_state": ["The learned potential PET-MAD, first guess at the structure, which DFT may not use (14 atoms): 13 s on 4 vCPUs (Intel Xeon).", "r²SCAN+rVV10 single point, 2 runs (14 atoms, 3×3×3 k-mesh): 47 s and 1.9 min (spin-polarised) on 4 vCPUs (Intel Xeon).", "r²SCAN+rVV10 single point (14 atoms, 5×5×5 k-mesh): 19 s on 16 vCPUs (Intel Xeon).", "r²SCAN+rVV10 relaxation (14 atoms, 3×3×3 k-mesh, 8 steps): 54 s on 16 vCPUs (Intel Xeon).", "r²SCAN+rVV10 single point with band energies (14 atoms, 30 k-points, bands at 76 k-points): 14 s on 16 vCPUs (AMD EPYC).", "r²SCAN+rVV10 single point with band energies (14 atoms, 30 k-points, bands at 15 k-points): 39 s on 4 vCPUs (Intel Xeon).", "r²SCAN+rVV10+SOC single point with band energies (14 atoms, 3×3×3 k-mesh, bands at 11 k-points): 70 s on 16 vCPUs (Intel Xeon).", "Together these used 56 vCPU-minutes."]}}